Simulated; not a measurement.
{"material": "amorphous Si₆₉Al₃₁ oxynitride with 24% N", "family": "silicate, aluminate and oxynitride glasses", "design": {"Al": 31, "Mg": 0, "Sr": 0, "La": 0, "Y": 0, "Sc": 0, "Ta": 0, "Ti": 0, "nitrogen": 24}, "nominal_atomic_percent": {"Si": 26.06, "Al": 11.71, "O": 47.29, "N": 14.93}, "method": "One small cell of this glass, which a learned potential quenched from the melt. r²SCAN in the DFT code relaxed the atoms without spin, in a cell whose volume the potential had set, and HSE06 was run on the result. A gap lies between a cell's highest filled and lowest empty levels at Γ, so tail and defect states count. The formation energy is from the elements' crystals and O₂ and N₂ molecules, with no correction. The quench is many orders of magnitude faster than any real melt's, and the glass has no hydrogen or pores, so a deposited film may be denser or lighter. This composition may crystallise, unmix or lose nitrogen when it is really melted.", "check_against_measurements": "None of these values has been checked against measurements.", "atoms_in_the_cell": {"Al": 10, "N": 12, "O": 39, "Si": 21}, "shows_crystalline_order": false, "formation_energy_ev_per_atom": -2.468, "r2scan_gap_ev": 3.848, "hse06_gap_ev": 4.795, "relaxation": {"converged": true, "steps": 6, "energy_change_ev": -0.113, "largest_force_left_ev_per_angstrom": 0.03}, "structure_from_the_learned_potential": {"cubic_cell_side_angstrom": 10.151, "positions_angstrom": {"Al": [[2.447, 8.636, 4.47], [1.116, 2.256, 10.125], [1.295, 6.238, 6.854], [6.507, 3.137, 7.777], [3.265, 6.382, 8.825], [4.754, 9.275, 9.368], [3.735, 3.973, 6.58], [6.55, 3.556, 4.699], [3.665, 1.665, 1.112], [1.336, 1.213, 3.029]], "N": [[1.987, 9.668, 3.024], [5.924, 4.304, 3.076], [8.252, 6.131, 2.314], [2.954, 5.001, 3.119], [1.995, 4.529, 5.881], [0.821, 5.593, 1.234], [3.745, 10.104, 7.998], [6.216, 7.194, 3.278], [0.125, 5.335, 3.934], [9.018, 6.006, 9.381], [9.554, 5.836, 6.664], [6.775, 4.97, 7.687]], "O": [[7.66, 5.175, 4.726], [7.218, 2.578, 6.155], [4.193, 5.405, 7.586], [1.834, 6.936, 5.046], [9.768, 1.25, 2.826], [1.035, 9.72, 8.141], [2.46, 7.593, 7.566], [9.118, 8.795, 9.374], [0.34, 3.657, 9.534], [1.284, 8.801, 0.43], [4.14, 8.408, 4.514], [3.374, 5.638, 0.278], [7.284, 2.223, 8.973], [5.143, 2.013, 0.29], [9.903, 2.579, 6.02], [5.674, 6.9, 6.048], [3.71, 9.758, 0.784], [4.087, 2.412, 2.688], [10.14, 0.968, 10.015], [1.512, 5.743, 8.609], [9.105, 3.686, 1.972], [7.354, 7.285, 8.093], [8.185, 9.026, 2.903], [1.72, 2.291, 4.345], [4.714, 2.71, 7.602], [2.785, 2.066, 9.45], [4.854, 7.442, 8.755], [6.641, 9.114, 5.067], [6.285, 10.004, 9.704], [2.431, 2.306, 6.926], [7.915, 2.456, 3.952], [7.507, 1.567, 1.398], [8.757, 0.291, 5.273], [7.203, 7.803, 0.639], [1.913, 1.967, 1.524], [2.793, 7.432, 2.009], [4.682, 3.665, 5.071], [2.037, 9.583, 5.841], [8.895, 7.671, 4.936]], "Si": [[4.299, 3.846, 3.346], [2.439, 8.973, 1.585], [1.806, 5.413, 4.372], [0.387, 5.237, 9.729], [6.875, 5.627, 3.235], [2.525, 5.868, 1.617], [1.363, 2.864, 5.77], [5.688, 6.373, 7.601], [3.492, 1.636, 8.049], [9.122, 6.04, 5.043], [8.191, 7.523, 9.54], [2.369, 9.25, 7.352], [8.286, 5.772, 7.824], [9.689, 5.179, 2.32], [5.59, 7.896, 4.75], [0.312, 9.636, 9.565], [7.512, 7.701, 2.222], [8.593, 2.197, 2.383], [6.599, 1.388, 0.021], [8.177, 9.088, 4.56], [8.564, 1.882, 5.41]]}}, "structure_relaxed_by_dft": {"cubic_cell_side_angstrom": 10.151, "positions_angstrom": {"Al": [[2.449, 8.66, 4.452], [1.093, 2.241, 10.127], [1.291, 6.227, 6.857], [6.512, 3.126, 7.797], [3.258, 6.36, 8.819], [4.755, 9.284, 9.367], [3.715, 3.934, 6.578], [6.567, 3.571, 4.708], [3.656, 1.694, 1.096], [1.338, 1.209, 3.016]], "N": [[1.976, 9.667, 3.001], [5.932, 4.313, 3.089], [8.279, 6.151, 2.346], [2.953, 5.009, 3.123], [1.975, 4.519, 5.873], [0.837, 5.568, 1.219], [3.741, 10.097, 7.99], [6.24, 7.203, 3.307], [0.134, 5.35, 3.925], [9.028, 5.999, 9.376], [9.547, 5.848, 6.661], [6.774, 4.962, 7.665]], "O": [[7.662, 5.195, 4.733], [7.222, 2.58, 6.166], [4.176, 5.394, 7.567], [1.846, 6.929, 5.068], [9.766, 1.269, 2.83], [1.041, 9.768, 8.133], [2.434, 7.597, 7.602], [9.141, 8.776, 9.357], [0.309, 3.634, 9.514], [1.302, 8.785, 0.401], [4.138, 8.424, 4.515], [3.388, 5.624, 0.276], [7.298, 2.222, 8.989], [5.132, 2.014, 0.262], [9.893, 2.581, 6.019], [5.66, 6.921, 6.06], [3.709, 9.741, 0.764], [4.09, 2.435, 2.677], [10.124, 0.948, 10.049], [1.515, 5.691, 8.6], [9.107, 3.689, 1.975], [7.363, 7.268, 8.106], [8.183, 9.049, 2.912], [1.724, 2.262, 4.357], [4.722, 2.71, 7.622], [2.763, 2.064, 9.439], [4.846, 7.423, 8.757], [6.637, 9.13, 5.083], [6.29, 10.009, 9.699], [2.466, 2.332, 6.906], [7.902, 2.459, 3.956], [7.491, 1.574, 1.405], [8.774, 0.286, 5.277], [7.229, 7.804, 0.659], [1.91, 1.974, 1.518], [2.8, 7.424, 2.008], [4.674, 3.658, 5.07], [2.012, 9.568, 5.842], [8.889, 7.677, 4.927]], "Si": [[4.302, 3.854, 3.346], [2.439, 8.962, 1.571], [1.814, 5.414, 4.375], [0.385, 5.21, 9.723], [6.887, 5.639, 3.237], [2.534, 5.87, 1.611], [1.352, 2.852, 5.76], [5.672, 6.368, 7.598], [3.495, 1.627, 8.06], [9.121, 6.052, 5.032], [8.199, 7.526, 9.548], [2.361, 9.25, 7.351], [8.289, 5.785, 7.822], [9.696, 5.182, 2.309], [5.586, 7.919, 4.756], [0.327, 9.637, 9.566], [7.526, 7.714, 2.248], [8.587, 2.205, 2.381], [6.592, 1.389, 0.027], [8.163, 9.094, 4.563], [8.56, 1.878, 5.406]]}}, "run_times": ["a learned potential's quench at 7 K/ps in LAMMPS, 4 melts to a run, 4 runs (397 to 400 atoms): 3,925 to 4,064 s each on 4 vCPUs (AMD EPYC).", "a learned potential's quench of 6 small cells in LAMMPS (82 atoms): 243 s on 4 vCPUs (AMD EPYC).", "r²SCAN relaxation, 6 runs (82 atoms): 20 to 57 s each on 16 vCPUs (Intel Xeon).", "r²SCAN single point, 6 runs (82 atoms): 6 to 11 s each on 16 vCPUs (AMD EPYC, Intel Xeon).", "HSE06 single point, 6 runs (82 atoms): 13 to 51 s each on 16 vCPUs (AMD EPYC, Intel Xeon)."]}